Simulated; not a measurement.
{"formula": "La6Al2SiS14", "space_group": "P3", "property": "orbital make-up of the electronic states", "method": {"name": "r²SCAN, with Löwdin's projections of the states", "program": "our DFT code", "known_error": "In our tests on 61 crystals, our DFT code and VASP agreed within 0.05 eV on a centre and 1 point on a share nine times in ten, but another choice of orbitals often changes a share by 10 to 60% of itself, and typically moves a centre by 0.1 eV, or by 0.3 for an early metal's d and 0.7 for a metal's p."}, "notes": ["Our DFT code projects the states on free atoms' orbitals, made orthogonal by Löwdin's method, and our own script averages over energy, so counts and shares are approximate.", "A shell's centre is the mean energy of the middle 80% of its filled states, over all its element's atoms, and its marks are the means around their 10% and 90% points. Its count includes its share of the bonds, so a formally empty shell has one too.", "Energies are from the valence-band top, and states are counted down to −12 eV, or −17 for La 5d, Al 3p, Si 3p and S 3p. A shell may have gaps between its marks, so its centre is a mean and needn't be a level. Weight in a distant band can pull a mark far out, and the centre too.", "The shares of the highest filled and the lowest empty state are means over any states that are degenerate with them. Those within 0.3 eV can differ, since a flatter band nearby can outweigh that state.", "The rest of the states lies in shells that aren't named, such as most elements' outer s, or in no orbital, as between the atoms. Most metals' empty p shells aren't projected on, so their neighbours' counts and shares take in part of that weight.", "The d shell of La is wide enough to take in part of the neighbours' states, so its weight in the filled states can be too high.", "The f shell of La is empty in the free atom, so its count is mixed in from other states, and its weight in the filled states depends much on the projection.", "r²SCAN puts the empty f levels of La too low, so their share of the lowest empty states can be too high.", "The remaining notes are on the crystal's structure and ground state.", "The gap in r²SCAN is typically 20 to 30% too narrow, by our tests."], "structure": {"cell": {"a": 10.287, "c": 5.895}, "sites": [["La", "3d", 0.1009, 0.2999, 0], ["La", "3d", 0.46, 0.4311, 0.5121], ["Al", "1a", 0, 0, 0.5855], ["Al", "1b", "1/3", "2/3", 0.7407], ["Si", "1c", "2/3", "1/3", 0.0915], ["S", "1a", 0, 0, 0.2122], ["S", "1c", "2/3", "1/3", 0.7348], ["S", "3d", 0.1032, 0.5817, 0.9683], ["S", "3d", 0.1818, 0.4349, 0.5103], ["S", "3d", 0.2312, 0.1468, 0.73], ["S", "3d", 0.4487, 0.1903, 0.2288]], "relaxed_in": "r²SCAN", "starting_structure": "a guess, made by putting other elements into another crystal's structure, and relaxing or resizing it with learned potentials"}, "values": {"filled_shells": {"La 5d": {"electrons_per_atom": 1.7, "centre_eV": null, "lower_mark_eV": null, "upper_mark_eV": -1.0}, "La 4f": {"electrons_per_atom": 0.2, "centre_eV": -1.44, "lower_mark_eV": -4.5, "upper_mark_eV": -0.5}, "Al 3p": {"electrons_per_atom": 1.7, "centre_eV": null, "lower_mark_eV": null, "upper_mark_eV": -2.0}, "Si 3p": {"electrons_per_atom": 2.2, "centre_eV": null, "lower_mark_eV": null, "upper_mark_eV": -3.3}, "S 3p": {"electrons_per_atom": 4.7, "centre_eV": -2.01, "lower_mark_eV": -4.3, "upper_mark_eV": -0.6}}, "shares_within_0.3_eV_of_the_valence_band_top_percent": {"S 3p": 91, "La 4f": 3, "La 5d": 3, "the rest": 3}, "shares_within_0.3_eV_of_the_conduction_band_bottom_percent": {"La 5d": 66, "La 4f": 17, "S 3p": 4, "Si 3p": 1, "Al 3p": 1, "the rest": 11}, "shares_of_the_highest_filled_state_percent": {"S 3p": 95, "La 4f": 2, "La 5d": 1, "the rest": 3}, "shares_of_the_lowest_empty_state_percent": {"La 5d": 70, "La 4f": 13, "S 3p": 3, "Si 3p": 1, "Al 3p": 1, "the rest": 12}}, "ground_state": {"method": "r²SCAN", "program": "our DFT code", "energy_above_hull_meV_per_atom": 0, "magnetic_order": "none"}, "notes_on_the_results": {"notes": ["Part of La 5d lies far down, among the s bands, which pull its lower mark down to −11.7 eV, and can pull its centre too, which comes out at −3.38 eV, so neither is given as a value.", "Part of Al 3p lies far down, among the s bands, which pull its lower mark down to −13.0 eV, and can pull its centre too, which comes out at −6.41 eV, so neither is given as a value.", "Part of Si 3p lies far down, among the s bands, which pull its lower mark down to −12.5 eV, and can pull its centre too, which comes out at −6.94 eV, so neither is given as a value."]}, "run_times": {"this_property": ["Our DFT code, r²SCAN single point with density of states (23 atoms, 45 k-points, 490-point k-mesh for the density of states): 79 s on 16 vCPUs (AMD EPYC)."]}}